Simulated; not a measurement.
{"material": "I4₁/amd WB(001) on P2₁3 RuSi(100)", "family": "metals on semiconductors and insulators", "design": {"substrate": "RuSi", "film": "WB", "fit": 1}, "method": "One abrupt interface between two stoichiometric slabs in vacuum, at 0 K, with the film strained to the substrate. Indices are on the axes of each space group's standard setting. Each crystal was relaxed beforehand in r²SCAN+rVV10 in VASP. The learned potential PET-MAD ranked its faces and endings, and with D3 chose the arrangement, and but for magnetic metals and some other magnets set the film's thinning and inner displacements and each slab's far face, which DFT holds as they are. r²SCAN+rVV10 in our DFT code (PAW, 480 eV, dipole correction) relaxed up to 6 Å on each side of the interface, and the same atoms of each slab alone, for up to three pairs of endings. The values are those of the pair with the highest work of separation less the cost of its two cuts, which is the potential's less what the bare slabs gain in DFT. Band edges are those of the unstrained bulk crystals in HSE06, plus any spin–orbit shift from r²SCAN in VASP, lined up by the atoms' potentials in each slab's middle, and followed to the interface along any field there.", "check_against_measurements": {"summary": "The barriers were compared with published measurements on 249 pairs, whatever face was measured and with a pair's two barriers related by its measured gap, and were 0.45 eV off for electrons and 0.53 for holes (root mean square), with the largest misses on wide gaps. Their differences between two substrates under one metal beat predicting none, though for electrons only narrowly without the gaps of over 5 eV, but those between two metals on one substrate didn't: they were 0.44 eV off against 0.38, though 70% of those measured at 0.2 eV or more had the right sign. The works were compared with those of 62 pairs, mostly from liquid drops on ceramics or glass and then raised by 28% (the median by which the solid metals' calculated surface energies exceed their liquids' measured surface tensions), and were 0.76 J/m² too high on average, most of all on nitrides, SiC and diamond, and their differences were worse than predicting none (1.04 against 0.54 J/m²). The dipole is unchecked. Where two metals' barriers were calculated to differ by 0.65 eV or more, the measured difference was typically a third of that, so a ranking of metals is the calculation's, and may not hold in real contacts. The 25 electron barriers that were calculated at 0.6 eV or less, with 1.5 eV or more for holes, were 0.5 eV too low on average. About a fifth of the library was added after this comparison: most of its magnets, ordered alloys and semimetals, every crystal of over 24 atoms, and those with Pr, Nd or a noble gas. Eleven electron barriers with those metals, seven of them Cr's, were then 0.77 eV off, or 0.43 without Cr on BN, which was 2.2 eV too low. Three more were stopped unfinished.", "properties": {"electron barrier": {"bar": "missed, with an error in a change of substrate of 0.63 eV, against a bar of 0.40 and 1.31 for predicting no change", "least_change_taken_as_resolved": "0.65 eV"}, "hole barrier": {"bar": "missed, with an error in a change of substrate of 0.80 eV, against a bar of 0.40 and 1.71 for predicting no change", "least_change_taken_as_resolved": "0.8 eV"}}, "failed": {"a barrier's change between two metals on one substrate": "an error of 0.44 eV, against a bar of 0.40 and 0.38 for predicting no change", "work of separation": "an error in a change of 1.04 J/m², against a bar of 0.45 and 0.54 for predicting no change"}}, "known_limit": "Against measurements of liquid metals on crystals with a gap, this method's works of separation did worse than predicting no change. They are those of ideal, clean faces, and can be many times the measured ones, above all on diamond, SiC and nitrides.", "warnings": ["Nothing tests how far the two crystals would react in time, or whether this interface could be grown. Other faces, endings or oxygen contents can give very different values."], "caution": "Some of these results are doubtful; see the notes after them.", "substrate": {"formula": "RuSi", "space_group": "P2_13", "lattice_lengths_A": [4.701, 4.701, 4.701], "face": "(100)", "cells_in_the_ending": 1, "outer_planes_before_relaxing": "RuSi, RuSi at 1.1 Å, RuSi at 2.4 Å", "on_the_relaxed_bare_face": "each element's outermost atom lies at a depth of 0.0 Å for Ru and 0.1 Å for Si", "hse06_gap_eV": 0.7, "r2scan_rvv10_gap_without_spin_orbit_coupling_eV": 0.3, "spin_orbit_coupling_included": true, "bare_ionisation_energy_eV": 4.97, "bare_electron_affinity_eV": 4.27}, "film": {"formula": "WB", "space_group": "I4_1/amd", "lattice_lengths_A": [3.123, 3.123, 16.836], "face": "(001)", "cells_in_the_ending": 1, "outer_planes_before_relaxing": "B, W at 0.7 Å, W at 2.5 Å", "on_the_relaxed_bare_face": "each element's outermost atom lies at a depth of 0.0 Å for B and 0.5 Å for W", "note": "The lattice lengths are the unstrained crystal's, and the bare levels the strained film's.", "bare_work_function_eV": 4.73}, "fit": "5 cells of WB(001) on 2 of RuSi(100), with [2-10] along [011], in 44.2 Å² and 140 atoms; the film is strained by −4.8% and −4.8% in the plane and +5.1% along its normal", "values": {"electron_barrier_eV": 0.42, "hole_barrier_eV": 0.28, "work_of_separation_J_per_m2": 4.15, "shortest_distance_across_A": 2.12, "interface_dipole_eV": 0.03}, "standard_errors": {}, "definitions": {"electron_barrier_eV": "The substrate's conduction edge less the Fermi level.", "hole_barrier_eV": "The Fermi level less the substrate's valence edge.", "work_of_separation_J_per_m2": "The energy to part the interface into two relaxed slabs, with the film still strained.", "shortest_distance_across_A": "The shortest distance between an atom of the substrate and one of the film.", "interface_dipole_eV": "How far joining raises the film's levels against the substrate's, from where a common vacuum level puts them."}, "search": ["the learned potential PET-MAD, with D3's dispersion, relaxed 32 placings, and has a work of separation of 4.38 J/m² for this one", "RuSi ends, before relaxing and in one cell of its face, in RuSi, RuSi at 1.1 Å, RuSi at 2.4 Å", "WB ends, before relaxing and in one cell of its face, in B, W at 0.7 Å, W at 2.5 Å"], "other_endings": [], "bonding": "shortest distance across 2.12 Å (B–Si, the film's atom first); contacts within 1.17 times their covalent radii and 0.7 Å of both atoms' shortest: B–Si 6.8 per nm² at 2.12–2.26 Å, B–Ru 11.3 per nm² at 2.15–2.49 Å, W–Si 11.3 per nm² at 2.61–3.17 Å, W–Ru 11.3 per nm² at 2.71–3.21 Å", "structure": {"cell_A": [[4.701, 4.701, 0.0], [-4.701, 4.701, 0.0], [0.0, 0.0, 50.4]], "symbols": "Ru Si Si Ru Ru Si Si Ru Ru Si Si Ru Ru Si Si Ru Ru Si Si Ru Ru Si Si Ru Ru Si Si Ru Ru Si Si Ru Ru Si Si Ru Ru Si Si Ru Ru Si Si Ru Ru Si Si Ru Ru Si Si Ru Ru Si Si Ru Ru Si Si Ru Ru Si Si Ru Ru Si Si Ru Ru Si Si Ru Ru Si Si Ru Ru Si Si Ru B W W B B W W B B W W B B W W B B W W B B W W B B W W B B W W B B W W B B W W B B W W B B W W B B W W B B W W B B W W B", "substrate_atoms": 80, "positions_from_the_learned_potential_A": [[0.49, 2.01, 7.59], [-1.82, 7.5, 7.62], [0.42, 4.34, 8.32], [-1.85, 5.18, 8.47], [1.84, 2.91, 9.8], [-0.42, 6.64, 9.81], [-2.75, 5.13, 10.68], [-0.55, 8.85, 10.82], [0.55, 1.79, 12.04], [-1.93, 7.47, 12.2], [0.41, 4.29, 13.02], [-1.79, 5.27, 13.17], [1.79, 2.92, 14.39], [-0.41, 6.64, 14.54], [-2.76, 5.11, 15.37], [4.14, 4.14, 15.52], [0.56, 1.79, 16.74], [2.76, 2.76, 16.89], [0.41, 4.29, 17.72], [-1.79, 5.27, 17.87], [1.79, 2.92, 19.09], [-0.41, 6.64, 19.24], [-2.76, 5.11, 20.07], [4.14, 4.14, 20.22], [0.56, 1.79, 21.44], [2.76, 2.76, 21.59], [0.41, 4.29, 22.42], [-1.79, 5.27, 22.57], [1.79, 2.92, 23.79], [-0.41, 6.64, 23.94], [-2.78, 5.12, 24.75], [4.14, 4.14, 24.9], [0.56, 1.81, 26.15], [-1.93, 7.47, 26.28], [0.47, 4.24, 27.05], [-1.85, 5.22, 27.16], [1.82, 2.77, 28.56], [-0.43, 6.59, 28.61], [-2.96, 5.19, 29.31], [4.18, 4.21, 29.35], [0.49, 6.71, 7.59], [-1.82, 2.8, 7.62], [-4.28, 4.34, 8.32], [2.85, 5.18, 8.47], [-2.86, 2.91, 9.8], [-0.42, 1.94, 9.81], [1.95, 5.13, 10.68], [-0.55, 4.15, 10.82], [0.55, 6.49, 12.04], [-1.93, 2.77, 12.2], [-4.29, 4.29, 13.02], [2.92, 5.27, 13.17], [1.79, 7.62, 14.39], [-0.41, 1.94, 14.54], [1.94, 5.11, 15.37], [-0.56, 4.14, 15.52], [0.56, 6.49, 16.74], [-1.94, 2.76, 16.89], [-4.29, 4.29, 17.72], [2.92, 5.27, 17.87], [1.79, 7.62, 19.09], [-0.41, 1.94, 19.24], [1.94, 5.11, 20.07], [-0.56, 4.14, 20.22], [0.56, 6.49, 21.44], [-1.94, 2.76, 21.59], [-4.29, 4.29, 22.42], [2.92, 5.27, 22.57], [1.79, 7.62, 23.79], [-0.41, 1.94, 23.94], [1.92, 5.13, 24.75], [-0.55, 4.14, 24.89], [0.56, 6.53, 26.17], [-1.93, 2.79, 26.31], [-4.24, 4.24, 27.06], [2.87, 5.25, 27.18], [1.85, 7.5, 28.67], [-0.45, 1.9, 28.68], [1.79, 5.15, 29.32], [-0.47, 4.26, 29.33], [-1.82, 4.7, 42.81], [-3.7, 3.76, 42.3], [-1.82, 4.7, 40.38], [-0.88, 2.82, 39.65], [-2.29, 3.29, 38.6], [0.53, 7.05, 37.84], [-2.29, 3.28, 35.98], [-0.41, 4.22, 35.22], [-0.88, 2.81, 34.19], [1.94, 6.58, 33.44], [-0.87, 2.79, 31.59], [1.94, 6.58, 30.88], [-0.88, 7.52, 42.81], [-2.76, 6.58, 42.3], [-0.88, 7.52, 40.38], [0.06, 5.64, 39.65], [-1.35, 6.11, 38.6], [-3.23, 5.17, 37.84], [-1.35, 6.1, 35.98], [0.53, 7.05, 35.23], [0.06, 5.64, 34.2], [-1.82, 4.7, 33.44], [0.06, 5.64, 31.64], [-1.78, 4.7, 30.99], [1.0, 3.76, 42.81], [-0.88, 2.82, 42.3], [1.0, 3.76, 40.38], [-2.76, 6.58, 39.65], [0.53, 2.35, 38.6], [-1.35, 1.41, 37.84], [0.53, 2.34, 35.98], [2.41, 3.28, 35.23], [-2.76, 6.58, 34.2], [0.07, 0.93, 33.44], [-2.77, 6.6, 31.53], [0.03, 0.92, 30.89], [1.94, 6.58, 42.81], [0.06, 5.64, 42.3], [1.94, 6.58, 40.38], [2.88, 4.7, 39.65], [1.47, 5.17, 38.6], [-0.41, 4.23, 37.84], [1.47, 5.16, 35.98], [-1.35, 1.4, 35.22], [2.88, 4.7, 34.2], [0.99, 3.75, 33.44], [2.85, 4.7, 31.66], [1.01, 3.73, 30.79], [0.06, 0.94, 42.81], [2.88, 4.7, 42.3], [0.06, 0.94, 40.38], [-3.71, 3.76, 39.65], [-0.41, 8.93, 38.6], [2.41, 3.29, 37.84], [-0.41, 8.93, 35.98], [-3.23, 5.17, 35.23], [-3.7, 3.76, 34.21], [-0.88, 7.52, 33.45], [-3.67, 3.73, 31.56], [-0.87, 7.52, 30.96]], "relaxed_positions_A": [[0.49, 2.01, 7.59], [-1.82, 7.5, 7.62], [0.42, 4.34, 8.32], [-1.85, 5.18, 8.47], [1.84, 2.91, 9.8], [-0.42, 6.64, 9.81], [-2.75, 5.13, 10.68], [-0.55, 8.85, 10.82], [0.55, 1.79, 12.04], [-1.93, 7.47, 12.2], [0.41, 4.29, 13.02], [-1.79, 5.27, 13.17], [1.79, 2.92, 14.39], [-0.41, 6.64, 14.54], [-2.76, 5.11, 15.37], [4.14, 4.14, 15.52], [0.56, 1.79, 16.74], [2.76, 2.76, 16.89], [0.41, 4.29, 17.72], [-1.79, 5.27, 17.87], [1.79, 2.92, 19.09], [-0.41, 6.64, 19.24], [-2.76, 5.11, 20.07], [4.14, 4.14, 20.22], [0.56, 1.79, 21.44], [2.76, 2.76, 21.59], [0.41, 4.29, 22.42], [-1.79, 5.27, 22.57], [1.79, 2.92, 23.79], [-0.41, 6.64, 23.94], [-2.76, 5.12, 24.77], [4.14, 4.13, 24.91], [0.55, 1.79, 26.13], [-1.95, 7.47, 26.29], [0.44, 4.26, 27.08], [-1.83, 5.24, 27.17], [1.81, 2.8, 28.52], [-0.44, 6.56, 28.71], [-2.94, 5.2, 29.35], [4.15, 4.2, 29.4], [0.49, 6.71, 7.59], [-1.82, 2.8, 7.62], [-4.28, 4.34, 8.32], [2.85, 5.18, 8.47], [-2.86, 2.91, 9.8], [-0.42, 1.94, 9.81], [1.95, 5.13, 10.68], [-0.55, 4.15, 10.82], [0.55, 6.49, 12.04], [-1.93, 2.77, 12.2], [-4.29, 4.29, 13.02], [2.92, 5.27, 13.17], [1.79, 7.62, 14.39], [-0.41, 1.94, 14.54], [1.94, 5.11, 15.37], [-0.56, 4.14, 15.52], [0.56, 6.49, 16.74], [-1.94, 2.76, 16.89], [-4.29, 4.29, 17.72], [2.92, 5.27, 17.87], [1.79, 7.62, 19.09], [-0.41, 1.94, 19.24], [1.94, 5.11, 20.07], [-0.56, 4.14, 20.22], [0.56, 6.49, 21.44], [-1.94, 2.76, 21.59], [-4.29, 4.29, 22.42], [2.92, 5.27, 22.57], [1.79, 7.62, 23.79], [-0.41, 1.94, 23.94], [1.93, 5.12, 24.77], [-0.55, 4.13, 24.9], [0.56, 6.5, 26.15], [-1.95, 2.8, 26.32], [-4.25, 4.27, 27.08], [2.88, 5.27, 27.19], [1.8, 7.54, 28.6], [-0.43, 1.88, 28.72], [1.77, 5.15, 29.36], [-0.5, 4.23, 29.41], [-1.84, 4.7, 42.95], [-3.72, 3.76, 42.43], [-1.84, 4.7, 40.52], [-0.9, 2.82, 39.79], [-2.31, 3.29, 38.74], [0.51, 7.05, 37.98], [-2.3, 3.3, 36.06], [-0.43, 4.23, 35.29], [-0.9, 2.82, 34.27], [1.92, 6.58, 33.52], [-0.9, 2.79, 31.69], [1.94, 6.6, 30.9], [-0.9, 7.52, 42.95], [-2.78, 6.58, 42.43], [-0.9, 7.53, 40.52], [0.04, 5.64, 39.79], [-1.37, 6.11, 38.74], [-3.25, 5.17, 37.98], [-1.37, 6.11, 36.06], [0.51, 7.06, 35.31], [0.04, 5.65, 34.27], [-1.84, 4.71, 33.49], [0.05, 5.66, 31.71], [-1.8, 4.72, 31.08], [0.98, 3.76, 42.95], [-0.9, 2.82, 42.43], [0.98, 3.76, 40.52], [-2.78, 6.58, 39.79], [0.51, 2.35, 38.74], [-1.37, 1.41, 37.98], [0.51, 2.35, 36.05], [2.39, 3.29, 35.3], [-2.78, 6.58, 34.27], [0.04, 0.93, 33.49], [-2.79, 6.61, 31.6], [0.0, 0.95, 30.95], [1.92, 6.58, 42.95], [0.04, 5.64, 42.43], [1.92, 6.59, 40.52], [2.86, 4.7, 39.79], [1.45, 5.17, 38.74], [-0.43, 4.23, 37.98], [1.45, 5.17, 36.06], [-1.37, 1.41, 35.3], [2.86, 4.71, 34.28], [0.97, 3.76, 33.5], [2.83, 4.72, 31.7], [0.97, 3.74, 30.93], [0.04, 0.94, 42.95], [2.86, 4.7, 42.43], [0.04, 0.94, 40.52], [-3.72, 3.76, 39.79], [-0.43, 8.94, 38.74], [2.39, 3.29, 37.98], [-0.43, 8.94, 36.06], [-3.25, 5.18, 35.29], [-3.72, 3.76, 34.27], [-0.89, 7.53, 33.5], [-3.69, 3.74, 31.6], [-0.9, 7.51, 31.0]], "largest_force_eV_per_A": 0.04}, "notes_on_the_results": {"warnings": ["Alone, the slab of RuSi has states deep in its gap, as a face that isn't fully reconstructed does. Its bare levels, the dipole and the work may therefore be far from a real surface's, and so may the line-up where the crystals hardly bond."]}, "run_times": ["structure search with the learned potential PET-MAD and D3 (140 atoms): 151 s on 16 vCPUs (AMD EPYC).", "r²SCAN+rVV10 potentials and edges of a bulk crystal in our DFT code (8 atoms): 6 s on 16 vCPUs (AMD EPYC).", "HSE06 band edges of a bulk crystal in our DFT code (8 atoms): 9 s on 16 vCPUs (AMD EPYC).", "r²SCAN+rVV10 relaxation of a slab in our DFT code, 3 runs (60 to 140 atoms): 180 to 1,621 s each on 16 vCPUs (Intel Xeon).", "r²SCAN+rVV10 single point of a slab in our DFT code (140 atoms): 375 s on 60 vCPUs (AMD EPYC).", "r²SCAN+rVV10 single point of a slab in our DFT code, 2 runs (60 to 80 atoms): 74 to 233 s each on 16 vCPUs (Intel Xeon)."]}